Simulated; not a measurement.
{"property": "local vibrational modes of a defect", "host": "wurtzite GaN", "formula": "GaN", "defect": "an interstitial H", "symbol": "H_i", "charge": "-1", "space_group_of_the_host": "P6_3mc", "series": ["Local modes of an interstitial atom in wurtzite GaN", "Local modes of H_i in wurtzite GaN, by charge", "Local modes of H_i(-1) across hosts"], "method": "Every value is calculated by DFT, and not measured, in the plane-wave PAW program VASP 6.6.1, and is in the meta-GGA r²SCAN unless it's under another method's name. The cell has 72 sites, on the lattice of r²SCAN in our DFT code, with one mean-value k-point, a cutoff of 500 eV and the PAW files Ga_d_GW, H_GW and N_GW_new. Its charge has a uniform background, and its forces no correction for that. Each run began with a rough one in PBEsol, from neutral atoms, whose mismatch in charge can set off a BRMIX warning there. The form and spin that it starts from were the lowest at this charge in HSE06, in a search of many sites, shapes and spins in our DFT code, on an earlier build, in which this charge is stable for some Fermi levels. That leaves out states whose carrier spreads into the host's bands. Such a search misses a lower form in about 4% of cases. r²SCAN relaxed that start, and moved the light atom (H#1) by ±0.02 Å along three axes. The other force constants began as the perfect supercell's in r²SCAN, with guessed springs for new bonds. Those that a local mode needs were then calculated, by further moves along it, until at least 95% of it lay along calculated moves. That analysis is by our own code. To compare methods, the screened hybrid HSE06 and the GGAs PBEsol and RPBE were each set to relax the defect in that cell, and to move it there along the highest of those modes, up to three (only the highest of a degenerate set), allowing for a small change in their shape. All keep that one lattice. Each method's own would change its values. There is no dispersion term, spin–orbit coupling, temperature or zero-point expansion of the lattice.", "lab_check": "For modes of H, r²SCAN passed a check against 43 measured lines, mostly stretches, in Si, Ge, III–V and II–VI compounds and oxides. Taking the anharmonic fundamental where one is given, it was 3.3% off on average and 12% at worst, and its changes between defects in one host were 15% off, with the right sign in all 61 that were over 3%. Ten of those stretches have only a harmonic value, which was 5% too high on average. With the same anharmonic shifts, HSE06 was about 4% off (mostly too high), PBEsol 6% (mostly too low) and RPBE 3%. Over both H and heavier atoms, 45 isotope shifts were 4.6% off. Most of the measured lines were read in abstracts, reviews and tables, and no mode in a gap of the host's bands was among them.", "known_error": "In 95 defects in oxides, nitrides and other crystals with wide gaps, a cell of about twice this size changed local modes by 0.5% on average and 2.6% at most, but for one that relaxed otherwise. A 2×2×2 k-mesh changed those of about 120 defects by 0.2% on average and 3% at most. Harder PAW files at 950 eV changed 115 defects' modes by 0.5% on average and 7% at most. Moving every atom changed three defects' by at most 0.2%. A mode near a band's edge can count as local in one cell and not in another, and one can be missed if it's weakly localised, above all in a gap, or if it lies mostly on a displaced neighbour. Under 1,000 cm⁻¹ HSE06's values, which come from its forces, are now and then rough. ", "definitions": "A local mode here lies outside the perfect crystal's phonon bands (over 1% above their top, or in a gap and 2.5% clear of them), and has at least 30% of its kinetic energy on the light atoms and their neighbours. The defect's other atoms may have modes of their own, which are given apart, and only where they were calculated and lie over 2% above the bands. The point group is that of the atoms within about 3 Å of the defect, to 0.05 Å. Modes that it makes degenerate are given as one, at their mean, since the cell's shape and its k-points can split them, and can lower the point group too. Wavenumbers are harmonic unless they're called anharmonic, and are for each element's commonest isotope. Whether a mode shows in infrared absorption or Raman scattering isn't calculated. A light atom's force constants and own wavenumbers are with every other atom held, along its three principal axes, and aren't lines of a spectrum. Its quartiles are those of the wavenumbers among which its kinetic energy along that axis is shared once all atoms move. Inside the host's bands these are rough, since they rest mostly on the perfect crystal's force constants, and are no sharp lines. A small v is a vacancy.", "structure_in_r²SCAN": {"shape": "One H lies between the sites, with 3 Ga at 1.82 to 1.83 Å.", "point_group": "C3v", "atoms_Å": {"H#1": "0.000 0.000 0.000", "Ga#2": "0.003 1.706 -0.622", "Ga#3": "-1.483 -0.858 -0.624", "Ga#4": "1.490 -0.864 -0.628"}, "largest_force_left_eV/Å": 0.007}, "electrons_in_r²SCAN": {"net_spin_μB": 0, "least_gap_within_one_spin_at_the_k_point_eV": 2.57, "energies_of_other_net_spins_above_it_unrelaxed_eV": {"2 μB": 2.77}}, "top_of_the_host's_phonon_bands_in_r²SCAN": "742 cm⁻¹, from the force constants of a perfect cell of 156 sites. Those lack the long-range field of the longest longitudinal optical waves, which may lie higher, or in a gap. Without that field a gap among the optical bands can also close, and a mode in it then isn't listed.", "local_modes": [{"r²SCAN_wavenumber_cm⁻¹": 1462, "degeneracy": 2, "split_in_this_cell_into_cm⁻¹": [1469, 1455], "lies": "97% above the host's phonon bands", "shares_of_its_kinetic_energy": {"H#1": 0.96}, "isotopes_in_r²SCAN": [{"change": "D in place of H at H#1", "wavenumber_cm⁻¹": 1059, "shift_cm⁻¹": -402.5, "ratio_of_H's_to_D's": 1.38}], "by_method_cm⁻¹": {"r²SCAN": 1469, "HSE06": 1473, "PBEsol": 1406, "RPBE": 1425}, "methods'_range_as_%_of_their_mean": 4.6}, {"r²SCAN_wavenumber_cm⁻¹": 1256, "degeneracy": 1, "lies": "69% above the host's phonon bands", "shares_of_its_kinetic_energy": {"H#1": 0.94}, "moves_for_a_longest_of_1": {"H#1": "-0.03 0.03 1.00"}, "changes_of_bonds_with_those_moves": {"H#1–Ga#2": 0.32, "H#1–Ga#3": 0.34, "H#1–Ga#4": 0.38}, "direction_of_H#1's_move": "2° from the c axis", "isotopes_in_r²SCAN": [{"change": "D in place of H at H#1", "wavenumber_cm⁻¹": 923, "shift_cm⁻¹": -333.4, "ratio_of_H's_to_D's": 1.361}], "by_method_cm⁻¹": {"r²SCAN": 1256, "HSE06": 1250, "PBEsol": 1195, "RPBE": 1213}, "methods'_range_as_%_of_their_mean": 5.0}], "light_atoms_in_r²SCAN": [{"atom": "H#1", "neighbours_Å": {"Ga#2": 1.815, "Ga#3": 1.824, "Ga#4": 1.833}, "principal_axes": [{"axis": "0.03 -1.00 0.03", "force_constant_eV/Å²": 7.72, "own_wavenumber_cm⁻¹": 1444, "quartiles_cm⁻¹": [1470, 1470, 1470]}, {"axis": "1.00 0.03 0.03", "force_constant_eV/Å²": 7.56, "own_wavenumber_cm⁻¹": 1429, "quartiles_cm⁻¹": [1450, 1450, 1450]}, {"axis": "-0.03 0.03 1.00", "force_constant_eV/Å²": 5.6, "own_wavenumber_cm⁻¹": 1229, "quartiles_cm⁻¹": [1260, 1260, 1260]}], "harmonic_zero_point_energy_saved_by_D_meV": 74}], "bonds_by_method_Å": {"mean from H#1 to Ga#2, Ga#3 and Ga#4": {"r²SCAN": 1.824, "HSE06": 1.834, "PBEsol": 1.84, "RPBE": 1.841}}, "host_crystal": {"primitive_cell_Å": ["3.1839 0.0000 0.0000", "-1.5920 2.7574 0.0000", "0.0000 0.0000 5.1846"], "supercell_matrices": {"72 sites": [[-2, 1, 1], [2, -1, 1], [3, 3, 1]]}}, "run_times": ["r²SCAN relaxation, force constants and local modes, in VASP, in the small cell (73 atoms): 1,982 s on 16 vCPUs (AMD EPYC).", "HSE06 relaxation and displacements, in VASP, in the small cell (73 atoms): 1,158 s on 32 vCPUs (Intel Xeon).", "PBEsol relaxation and displacements, in VASP, in the small cell (73 atoms): 338 s on 16 vCPUs (AMD EPYC).", "RPBE relaxation and displacements, in VASP, in the small cell (73 atoms): 604 s on 16 vCPUs (AMD EPYC).", "r²SCAN single point at another spin, in VASP, in the small cell (73 atoms): 265 s on 16 vCPUs (AMD EPYC)."]}